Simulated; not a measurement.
{"series": "Ordered monolayers: R = dodecyl; Si–H* + R–CH=CH₂ → Si–CH₂CH₂R*", "what_changes": "the face", "about": "These values are gathered from the members' own records, and the series may have further members that aren't given here. A pair of members is compared in the methods that have both. The methods disagree on it if two put it in opposite orders, each by more than any stated margin, and it's otherwise too close to tell if one is within that margin. Signs are counted likewise. A percentage is null where the mean size is within the margin. Agreement between methods doesn't show that they're right.", "quantities": [{"quantity": "the energy of the equation, per molecule, in eV", "methods_and_checks": ["Plane-wave PAW DFT in VASP 6.6.1, at 0 K with no vibrations. rev-vdW-DF2 relaxed the structures, and r²SCAN+rVV10, optB88-vdW and BEEF-vdW are single points on those. Each member's value is that of its density nearest to close packing, of up to three, leaving out any so crowded that a sparser layer is over 0.1 eV lower per molecule and lower even per area, and if possible any with an unbound molecule. Its note gives that density, which also moves its values. These calculations missed our marks against measured monolayers, as their changes of work function are off by 69 to 87%, mostly too negative, and their energies are unchecked. A second, harder search of 55 random layers found a packing over 0.1 eV lower for 3 of them, by up to 0.3 eV (16%). It moved their changes of work function, which depend strongly on the packing, by about 0.14 eV (12%) on average, and by up to 1.6 eV."], "members": [{"member": "Si(100)-(2×1), with one H on each dimer atom", "note": "At 3.38 molecules per nm².", "rev-vdW-DF2": -2.39, "r²SCAN+rVV10": -2.49, "optB88-vdW": -2.81, "BEEF-vdW": -1.77}, {"member": "Si(110), with one H on each top Si atom", "note": "At 4.79 molecules per nm².", "rev-vdW-DF2": -2.27, "r²SCAN+rVV10": -2.36, "optB88-vdW": -2.7, "BEEF-vdW": -1.78}, {"member": "Si(111), with one H on each top Si atom", "note": "At 3.91 molecules per nm².", "rev-vdW-DF2": -2.35, "r²SCAN+rVV10": -2.45, "optB88-vdW": -2.77, "BEEF-vdW": -1.73}], "agreement": {"margin": 0.1, "all methods": {"on_each_member's_sign": {"agree": 3, "disagree": 0}, "on_each_pair's_order": {"agree": 0, "disagree": 0, "too_close_to_tell": 3}}, "r²SCAN+rVV10 against rev-vdW-DF2": {"on_each_member's_sign": {"agree": 3, "disagree": 0}, "on_each_pair's_order": {"agree": 1, "disagree": 0, "too_close_to_tell": 2}, "mean_difference": -0.0967, "mean_absolute_difference_as_percent_of_the_mean_size": 4.1, "mean_absolute_difference_in_changes_between_members_as_percent_of_their_mean_size": null}, "optB88-vdW against rev-vdW-DF2": {"on_each_member's_sign": {"agree": 3, "disagree": 0}, "on_each_pair's_order": {"agree": 1, "disagree": 0, "too_close_to_tell": 2}, "mean_difference": -0.423, "mean_absolute_difference_as_percent_of_the_mean_size": 18.1, "mean_absolute_difference_in_changes_between_members_as_percent_of_their_mean_size": null}, "BEEF-vdW against rev-vdW-DF2": {"on_each_member's_sign": {"agree": 3, "disagree": 0}, "on_each_pair's_order": {"agree": 0, "disagree": 0, "too_close_to_tell": 3}, "mean_difference": 0.577, "mean_absolute_difference_as_percent_of_the_mean_size": 24.7, "mean_absolute_difference_in_changes_between_members_as_percent_of_their_mean_size": null}}}, {"quantity": "the change of work function, in eV", "methods_and_checks": ["Plane-wave PAW DFT in VASP 6.6.1, at 0 K with no vibrations. rev-vdW-DF2 relaxed the structures, and r²SCAN+rVV10, optB88-vdW and BEEF-vdW are single points on those. Each member's value is that of its density nearest to close packing, of up to three, leaving out any so crowded that a sparser layer is over 0.1 eV lower per molecule and lower even per area, and if possible any with an unbound molecule. Its note gives that density, which also moves its values. These calculations missed our marks against measured monolayers, as their changes of work function are off by 69 to 87%, mostly too negative, and their energies are unchecked. A second, harder search of 55 random layers found a packing over 0.1 eV lower for 3 of them, by up to 0.3 eV (16%). It moved their changes of work function, which depend strongly on the packing, by about 0.14 eV (12%) on average, and by up to 1.6 eV."], "members": [{"member": "Si(100)-(2×1), with one H on each dimer atom", "note": "At 3.38 molecules per nm².", "rev-vdW-DF2": -0.71, "r²SCAN+rVV10": -0.71, "optB88-vdW": -0.71, "BEEF-vdW": -0.72}, {"member": "Si(110), with one H on each top Si atom", "note": "At 4.79 molecules per nm².", "rev-vdW-DF2": -0.72, "r²SCAN+rVV10": -0.73, "optB88-vdW": -0.72, "BEEF-vdW": -0.71}, {"member": "Si(111), with one H on each top Si atom", "note": "At 3.91 molecules per nm².", "rev-vdW-DF2": -0.75, "r²SCAN+rVV10": -0.75, "optB88-vdW": -0.75, "BEEF-vdW": -0.75}], "agreement": {"margin": 0.3, "all methods": {"on_each_member's_sign": {"agree": 3, "disagree": 0}, "on_each_pair's_order": {"agree": 0, "disagree": 0, "too_close_to_tell": 3}}, "r²SCAN+rVV10 against rev-vdW-DF2": {"on_each_member's_sign": {"agree": 3, "disagree": 0}, "on_each_pair's_order": {"agree": 0, "disagree": 0, "too_close_to_tell": 3}, "mean_difference": -0.00333, "mean_absolute_difference_as_percent_of_the_mean_size": 0.5, "mean_absolute_difference_in_changes_between_members_as_percent_of_their_mean_size": null}, "optB88-vdW against rev-vdW-DF2": {"on_each_member's_sign": {"agree": 3, "disagree": 0}, "on_each_pair's_order": {"agree": 0, "disagree": 0, "too_close_to_tell": 3}, "mean_difference": 0.0, "mean_absolute_difference_as_percent_of_the_mean_size": 0.0, "mean_absolute_difference_in_changes_between_members_as_percent_of_their_mean_size": null}, "BEEF-vdW against rev-vdW-DF2": {"on_each_member's_sign": {"agree": 3, "disagree": 0}, "on_each_pair's_order": {"agree": 0, "disagree": 0, "too_close_to_tell": 3}, "mean_difference": 0.0, "mean_absolute_difference_as_percent_of_the_mean_size": 0.9, "mean_absolute_difference_in_changes_between_members_as_percent_of_their_mean_size": null}}}]}